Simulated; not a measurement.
{"series": "Ordered monolayers: R = butyl; bare Ru(10-10); 3.49 molecules per nm²", "what_changes": "the head", "about": "These values are gathered from the members' own records, and the series may have further members that aren't given here. A pair of members is compared in the methods that have both. The methods disagree on it if two put it in opposite orders, each by more than any stated margin, and it's otherwise too close to tell if one is within that margin. Signs are counted likewise. A percentage is null where the mean size is within the margin. Agreement between methods doesn't show that they're right.", "quantities": [{"quantity": "the energy of the equation, per molecule, in eV", "methods_and_checks": ["Plane-wave PAW DFT in VASP 6.6.1, at 0 K with no vibrations. rev-vdW-DF2 relaxed the structures, and r²SCAN+rVV10, optB88-vdW and BEEF-vdW are single points on those. These calculations missed our marks against measured monolayers, as their changes of work function are off by 69 to 87%, mostly too negative, and their energies are unchecked. A second, harder search of 55 random layers found a packing over 0.1 eV lower for 3 of them, by up to 0.3 eV (16%). It moved their changes of work function, which depend strongly on the packing, by about 0.14 eV (12%) on average, and by up to 1.6 eV."], "members": [{"member": "R–COOH → RCOO* + ½ H₂", "rev-vdW-DF2": -2.04, "r²SCAN+rVV10": -2.2, "optB88-vdW": -2.25, "BEEF-vdW": -1.64}, {"member": "R–NH₂ → RNH₂*", "rev-vdW-DF2": -1.59, "r²SCAN+rVV10": -1.74, "optB88-vdW": -1.69, "BEEF-vdW": -1.13}, {"member": "R–PO(OH)₂ → RPO₃H* + ½ H₂", "rev-vdW-DF2": -2.59, "r²SCAN+rVV10": -2.8, "optB88-vdW": -2.81, "BEEF-vdW": -2.17}, {"member": "R–SH → RS* + ½ H₂", "rev-vdW-DF2": -2.67, "r²SCAN+rVV10": -2.81, "optB88-vdW": -2.74, "BEEF-vdW": -2.23}], "agreement": {"margin": 0.1, "all methods": {"on_each_member's_sign": {"agree": 4, "disagree": 0}, "on_each_pair's_order": {"agree": 5, "disagree": 0, "too_close_to_tell": 1}}, "r²SCAN+rVV10 against rev-vdW-DF2": {"on_each_member's_sign": {"agree": 4, "disagree": 0}, "on_each_pair's_order": {"agree": 5, "disagree": 0, "too_close_to_tell": 1}, "mean_difference": -0.165, "mean_absolute_difference_as_percent_of_the_mean_size": 7.4, "mean_absolute_difference_in_changes_between_members_as_percent_of_their_mean_size": 5.8}, "optB88-vdW against rev-vdW-DF2": {"on_each_member's_sign": {"agree": 4, "disagree": 0}, "on_each_pair's_order": {"agree": 5, "disagree": 0, "too_close_to_tell": 1}, "mean_difference": -0.15, "mean_absolute_difference_as_percent_of_the_mean_size": 6.7, "mean_absolute_difference_in_changes_between_members_as_percent_of_their_mean_size": 14.8}, "BEEF-vdW against rev-vdW-DF2": {"on_each_member's_sign": {"agree": 4, "disagree": 0}, "on_each_pair's_order": {"agree": 5, "disagree": 0, "too_close_to_tell": 1}, "mean_difference": 0.43, "mean_absolute_difference_as_percent_of_the_mean_size": 19.3, "mean_absolute_difference_in_changes_between_members_as_percent_of_their_mean_size": 5.3}}}, {"quantity": "the change of work function, in eV", "methods_and_checks": ["Plane-wave PAW DFT in VASP 6.6.1, at 0 K with no vibrations. rev-vdW-DF2 relaxed the structures, and r²SCAN+rVV10, optB88-vdW and BEEF-vdW are single points on those. These calculations missed our marks against measured monolayers, as their changes of work function are off by 69 to 87%, mostly too negative, and their energies are unchecked. A second, harder search of 55 random layers found a packing over 0.1 eV lower for 3 of them, by up to 0.3 eV (16%). It moved their changes of work function, which depend strongly on the packing, by about 0.14 eV (12%) on average, and by up to 1.6 eV."], "members": [{"member": "R–COOH → RCOO* + ½ H₂", "rev-vdW-DF2": -1.28, "r²SCAN+rVV10": -1.26, "optB88-vdW": -1.25, "BEEF-vdW": -1.11}, {"member": "R–NH₂ → RNH₂*", "rev-vdW-DF2": -2.62, "r²SCAN+rVV10": -2.66, "optB88-vdW": -2.62, "BEEF-vdW": -2.51}, {"member": "R–PO(OH)₂ → RPO₃H* + ½ H₂", "rev-vdW-DF2": -1.39, "r²SCAN+rVV10": -1.32, "optB88-vdW": -1.36, "BEEF-vdW": -1.2}, {"member": "R–SH → RS* + ½ H₂", "rev-vdW-DF2": -0.93, "r²SCAN+rVV10": -0.85, "optB88-vdW": -0.9, "BEEF-vdW": -0.76}], "agreement": {"margin": 0.3, "all methods": {"on_each_member's_sign": {"agree": 4, "disagree": 0}, "on_each_pair's_order": {"agree": 5, "disagree": 0, "too_close_to_tell": 1}}, "r²SCAN+rVV10 against rev-vdW-DF2": {"on_each_member's_sign": {"agree": 4, "disagree": 0}, "on_each_pair's_order": {"agree": 5, "disagree": 0, "too_close_to_tell": 1}, "mean_difference": 0.0325, "mean_absolute_difference_as_percent_of_the_mean_size": 3.4, "mean_absolute_difference_in_changes_between_members_as_percent_of_their_mean_size": 7.9}, "optB88-vdW against rev-vdW-DF2": {"on_each_member's_sign": {"agree": 4, "disagree": 0}, "on_each_pair's_order": {"agree": 5, "disagree": 0, "too_close_to_tell": 1}, "mean_difference": 0.0225, "mean_absolute_difference_as_percent_of_the_mean_size": 1.4, "mean_absolute_difference_in_changes_between_members_as_percent_of_their_mean_size": 1.7}, "BEEF-vdW against rev-vdW-DF2": {"on_each_member's_sign": {"agree": 4, "disagree": 0}, "on_each_pair's_order": {"agree": 5, "disagree": 0, "too_close_to_tell": 1}, "mean_difference": 0.16, "mean_absolute_difference_as_percent_of_the_mean_size": 10.3, "mean_absolute_difference_in_changes_between_members_as_percent_of_their_mean_size": 4.6}}}]}